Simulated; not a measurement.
{"material": "I4₁md NbP(101) on P6₃/mmc Sc₂O₂S(0001)", "family": "metals on semiconductors and insulators", "design": {"substrate": "Sc2O2S", "film": "NbP", "fit": 1}, "method": "One abrupt interface between two stoichiometric slabs in vacuum, at 0 K, with the film strained to the substrate. Indices are on the axes of each space group's standard setting. Each crystal was relaxed beforehand in r²SCAN+rVV10 in VASP. The learned potential PET-MAD ranked its faces and endings, and with D3 chose the arrangement, and but for magnetic metals and some other magnets set the film's thinning and inner displacements and each slab's far face, which DFT holds as they are. r²SCAN+rVV10 in our DFT code (PAW, 480 eV, dipole correction) relaxed up to 6 Å on each side of the interface, and the same atoms of each slab alone, for up to three pairs of endings. The values are those of the pair with the highest work of separation less the cost of its two cuts, which is the potential's less what the bare slabs gain in DFT. Band edges are those of the unstrained bulk crystals in HSE06, plus any spin–orbit shift from r²SCAN in VASP, lined up by the atoms' potentials in each slab's middle, and followed to the interface along any field there.", "check_against_measurements": {"summary": "The barriers were compared with published measurements on 249 pairs, whatever face was measured and with a pair's two barriers related by its measured gap, and were 0.45 eV off for electrons and 0.53 for holes (root mean square), with the largest misses on wide gaps. Their differences between two substrates under one metal beat predicting none, though for electrons only narrowly without the gaps of over 5 eV, but those between two metals on one substrate didn't: they were 0.44 eV off against 0.38, though 70% of those measured at 0.2 eV or more had the right sign. The works were compared with those of 62 pairs, mostly from liquid drops on ceramics or glass and then raised by 28% (the median by which the solid metals' calculated surface energies exceed their liquids' measured surface tensions), and were 0.76 J/m² too high on average, most of all on nitrides, SiC and diamond, and their differences were worse than predicting none (1.04 against 0.54 J/m²). The dipole is unchecked. Where two metals' barriers were calculated to differ by 0.65 eV or more, the measured difference was typically a third of that, so a ranking of metals is the calculation's, and may not hold in real contacts. The 25 electron barriers that were calculated at 0.6 eV or less, with 1.5 eV or more for holes, were 0.5 eV too low on average. About a fifth of the library was added after this comparison: most of its magnets, ordered alloys and semimetals, every crystal of over 24 atoms, and those with Pr, Nd or a noble gas. Eleven electron barriers with those metals, seven of them Cr's, were then 0.77 eV off, or 0.43 without Cr on BN, which was 2.2 eV too low. Three more were stopped unfinished.", "properties": {"electron barrier": {"bar": "missed, with an error in a change of substrate of 0.63 eV, against a bar of 0.40 and 1.31 for predicting no change", "least_change_taken_as_resolved": "0.65 eV"}, "hole barrier": {"bar": "missed, with an error in a change of substrate of 0.80 eV, against a bar of 0.40 and 1.71 for predicting no change", "least_change_taken_as_resolved": "0.8 eV"}}, "failed": {"a barrier's change between two metals on one substrate": "an error of 0.44 eV, against a bar of 0.40 and 0.38 for predicting no change", "work of separation": "an error in a change of 1.04 J/m², against a bar of 0.45 and 0.54 for predicting no change"}}, "known_limit": "Against measurements of liquid metals on crystals with a gap, this method's works of separation did worse than predicting no change. They are those of ideal, clean faces, and can be many times the measured ones, above all on diamond, SiC and nitrides.", "warnings": ["Nothing tests how far the two crystals would react in time, or whether this interface could be grown. Other faces, endings or oxygen contents can give very different values."], "caution": "Some of these results are doubtful; see the notes after them.", "substrate": {"formula": "Sc2O2S", "space_group": "P6_3/mmc", "lattice_lengths_A": [3.527, 3.527, 12.538], "face": "(0001)", "cells_in_the_ending": 1, "outer_planes_before_relaxing": "O, Sc at 0.5 Å, S at 2.3 Å", "on_the_relaxed_bare_face": "each element's outermost atom lies at a depth of 0.0 Å for O, 0.6 Å for Sc and 2.4 Å for S", "hse06_gap_eV": 3.24, "r2scan_rvv10_gap_without_spin_orbit_coupling_eV": 2.39, "spin_orbit_coupling_included": false, "bare_ionisation_energy_eV": 6.01, "bare_electron_affinity_eV": 2.77}, "film": {"formula": "NbP", "space_group": "I4_1md", "lattice_lengths_A": [3.334, 3.334, 11.399], "face": "(101)", "cells_in_the_ending": 1, "outer_planes_before_relaxing": "P, Nb at 0.5 Å, Nb at 1.3 Å, P at 2.4 Å", "on_the_relaxed_bare_face": "each element's outermost atom lies at a depth of 0.0 Å for P and 0.5 Å for Nb", "note": "The lattice lengths are the unstrained crystal's, and the bare levels the strained film's.", "bare_work_function_eV": 4.55}, "fit": "4 cells of NbP(101) on 7 of Sc₂O₂S(0001), with [11-1] along [1-100], in 75.4 Å² and 169 atoms; the film is strained by +0.1% and −4.9% in the plane and +2.2% along its normal", "values": {"electron_barrier_eV": 1.39, "hole_barrier_eV": 1.85, "work_of_separation_J_per_m2": 1.14, "shortest_distance_across_A": 2.04, "interface_dipole_eV": 0.39}, "standard_errors": {}, "definitions": {"electron_barrier_eV": "The substrate's conduction edge less the Fermi level.", "hole_barrier_eV": "The Fermi level less the substrate's valence edge.", "work_of_separation_J_per_m2": "The energy to part the interface into two relaxed slabs, with the film still strained.", "shortest_distance_across_A": "The shortest distance between an atom of the substrate and one of the film.", "interface_dipole_eV": "How far joining raises the film's levels against the substrate's, from where a common vacuum level puts them."}, "search": ["the learned potential PET-MAD, with D3's dispersion, relaxed 32 placings of 2 pairs of endings, and has a work of separation of 1.38 J/m² for this one", "Sc₂O₂S ends, before relaxing and in one cell of its face, in O, Sc at 0.5 Å, S at 2.3 Å", "NbP ends, before relaxing and in one cell of its face, in P, Nb at 0.5 Å, Nb at 1.3 Å, P at 2.4 Å"], "other_endings": ["in the same DFT with NbP ending in P, P at 0.8 Å, Nb at 1.3 Å, Nb at 2.1 Å, which ranks 0.74 J/m² behind: electron barrier 1.96 eV, hole barrier 1.28 eV, dipole +0.91 eV and work of separation 0.61 J/m², with a bare work function of 5.65 eV for NbP and P–O nearest across (its joined cell's furthest atom, of O, moved 1.13 Å)"], "bonding": "shortest distance across 2.04 Å (Nb–O, the film's atom first); contacts within 1.17 times their covalent radii and 0.7 Å of both atoms' shortest: Nb–O 5.3 per nm² at 2.04–2.19 Å, P–Sc 6.6 per nm² at 2.71–3.12 Å", "structure": {"cell_A": [[0.0, 6.11, 0.0], [-12.346, -3.055, 0.0], [0.0, 0.0, 44.8]], "symbols": "O Sc S Sc O O Sc S Sc O O Sc S Sc O O Sc S Sc O O Sc S Sc O O Sc S Sc O O Sc S Sc O O Sc S Sc O O Sc S Sc O O Sc S Sc O O Sc S Sc O O Sc S Sc O O Sc S Sc O O Sc S Sc O O Sc S Sc O O Sc S Sc O O Sc S Sc O O Sc S Sc O O Sc S Sc O O Sc S Sc O O Sc S Sc O P Nb Nb P P Nb Nb P P Nb Nb P P Nb Nb P P Nb Nb P P Nb Nb P P Nb Nb P P Nb Nb P P Nb Nb P P Nb Nb P P Nb Nb P P Nb Nb P P Nb Nb P P Nb Nb P P Nb Nb P P Nb Nb P", "substrate_atoms": 105, "positions_from_the_learned_potential_A": [[-10.58, 2.04, 6.77], [-8.82, 1.02, 7.34], [-10.59, -0.0, 9.13], [-8.82, 1.02, 10.91], [-10.59, 2.04, 11.43], [-8.82, 1.02, 13.06], [-10.58, 2.04, 13.58], [-10.58, -0.0, 15.38], [-10.58, 2.04, 17.17], [-8.82, 1.02, 17.69], [-10.61, 2.06, 19.33], [-8.83, 1.01, 19.8], [-10.59, -0.01, 21.53], [-8.83, 0.88, 23.27], [-10.51, 1.68, 24.13], [-7.06, 2.04, 6.77], [-5.3, 1.02, 7.34], [-7.06, -0.0, 9.13], [-5.29, 1.02, 10.91], [-7.06, 2.04, 11.43], [-5.29, 1.02, 13.06], [-7.05, 2.04, 13.58], [-7.05, -0.0, 15.38], [-7.05, 2.04, 17.17], [-5.29, 1.02, 17.69], [-7.05, 2.05, 19.31], [-5.3, 1.03, 19.82], [-7.06, 0.02, 21.54], [-5.39, 0.97, 23.44], [-7.24, 1.92, 24.18], [-8.82, -1.02, 6.77], [-7.06, 4.07, 7.34], [-8.82, 3.05, 9.13], [-7.06, 4.07, 10.91], [-8.82, -1.02, 11.43], [-7.05, 4.07, 13.06], [-8.82, -1.02, 13.58], [-8.82, 3.05, 15.38], [-8.82, -1.02, 17.17], [-7.05, 4.07, 17.69], [-8.82, -1.04, 19.32], [-7.05, 4.07, 19.8], [-8.83, 2.99, 21.62], [-7.08, 4.04, 23.33], [-8.78, -1.03, 23.74], [-3.53, 2.04, 6.77], [-1.77, 1.02, 7.34], [-3.53, -0.0, 9.13], [-1.77, 1.02, 10.91], [-3.53, 2.04, 11.43], [-1.76, 1.02, 13.06], [-3.53, 2.04, 13.58], [-3.53, -0.0, 15.38], [-3.53, 2.04, 17.17], [-1.76, 1.02, 17.69], [-3.53, 2.03, 19.34], [-1.77, 1.03, 19.85], [-3.38, 0.13, 21.89], [-1.52, 1.45, 23.69], [-4.26, 2.42, 24.41], [-5.29, -1.02, 6.77], [-3.53, 4.07, 7.34], [-5.3, 3.05, 9.13], [-3.53, 4.07, 10.91], [-5.3, -1.02, 11.43], [-3.53, 4.07, 13.06], [-5.29, -1.02, 13.58], [-5.29, 3.05, 15.38], [-5.29, -1.02, 17.17], [-3.53, 4.07, 17.69], [-5.25, -1.01, 19.36], [-3.52, 4.06, 19.81], [-5.31, 3.0, 21.61], [-3.64, 4.11, 23.36], [-5.42, -1.0, 23.64], [-0.0, 2.04, 6.77], [-10.59, -2.04, 7.34], [-0.0, 6.11, 9.13], [-10.59, -2.04, 10.91], [-0.0, 2.04, 11.43], [-10.58, -2.04, 13.06], [-12.35, -1.02, 13.58], [0.0, 0.0, 15.38], [-12.35, -1.02, 17.17], [-10.58, -2.04, 17.69], [-0.01, 2.02, 19.34], [-10.58, -2.03, 19.82], [-0.02, 0.0, 21.81], [-10.48, -2.16, 23.46], [-11.97, -0.94, 23.95], [-1.77, 5.09, 6.77], [-0.0, 4.07, 7.34], [-1.77, 3.05, 9.13], [-0.0, 4.07, 10.91], [-1.77, 5.09, 11.43], [-0.0, 4.07, 13.06], [-1.76, 5.09, 13.58], [-1.76, 3.05, 15.38], [-1.76, 5.09, 17.17], [-0.0, 4.07, 17.69], [-1.77, 5.11, 19.36], [-12.35, 1.01, 19.82], [-1.78, 3.07, 21.59], [-12.28, 0.97, 23.36], [-1.74, 3.45, 24.31], [-9.83, -1.88, 38.03], [-9.21, 2.27, 36.78], [-8.38, -0.95, 36.12], [-10.38, 0.47, 35.58], [-9.58, 3.48, 34.73], [-8.95, 1.28, 33.64], [-8.14, -1.84, 32.84], [-10.14, -0.45, 32.28], [-9.34, 2.56, 31.48], [-8.72, 0.36, 30.37], [-7.91, 3.35, 29.59], [-9.93, -1.36, 29.0], [-9.09, 1.65, 28.19], [-8.44, -0.54, 27.2], [-10.71, 1.65, 26.27], [-9.58, -2.34, 26.02], [-0.57, 0.42, 38.03], [-12.29, 1.5, 36.78], [-11.46, -1.71, 36.12], [-1.12, 2.76, 35.58], [-0.32, 5.77, 34.73], [-12.04, 0.51, 33.64], [-11.23, -2.6, 32.84], [-0.88, 1.84, 32.28], [-0.08, 4.85, 31.48], [-11.8, -0.4, 30.36], [-10.99, 2.58, 29.56], [-0.63, 0.92, 29.01], [-12.19, 0.87, 28.15], [-11.58, -1.35, 27.09], [-1.57, 3.87, 26.31], [-0.49, -0.07, 25.7], [-3.66, -0.35, 38.03], [-3.03, 3.8, 36.78], [-2.2, 0.58, 36.12], [-4.21, 2.0, 35.58], [-3.41, 5.0, 34.73], [-2.78, 2.8, 33.64], [-1.97, -0.31, 32.84], [-3.97, 1.08, 32.28], [-3.16, 4.08, 31.48], [-2.53, 1.89, 30.38], [-1.72, 4.87, 29.57], [-3.72, 0.15, 29.06], [-2.94, 3.14, 28.23], [-2.28, 0.92, 27.18], [-4.53, 3.06, 26.3], [-3.53, -0.69, 25.77], [-6.74, -1.11, 38.03], [-6.12, 3.03, 36.78], [-5.29, -0.19, 36.12], [-7.3, 1.23, 35.58], [-6.5, 4.24, 34.73], [-5.86, 2.04, 33.64], [-5.05, -1.07, 32.84], [-7.06, 0.32, 32.28], [-6.25, 3.32, 31.48], [-5.62, 1.13, 30.39], [-4.81, 4.11, 29.6], [-6.82, -0.6, 29.07], [-6.01, 2.39, 28.23], [-5.36, 0.19, 27.23], [-7.55, 2.32, 26.26], [-6.54, -1.58, 26.01]], "relaxed_positions_A": [[-10.58, 2.04, 6.77], [-8.82, 1.02, 7.34], [-10.59, -0.0, 9.13], [-8.82, 1.02, 10.91], [-10.59, 2.04, 11.43], [-8.82, 1.02, 13.06], [-10.58, 2.04, 13.58], [-10.58, 0.0, 15.38], [-10.58, 2.04, 17.17], [-8.82, 1.02, 17.69], [-10.6, 2.05, 19.31], [-8.83, 1.01, 19.81], [-10.58, -0.0, 21.54], [-8.83, 0.89, 23.33], [-10.53, 1.74, 24.1], [-7.06, 2.04, 6.77], [-5.3, 1.02, 7.34], [-7.06, -0.0, 9.13], [-5.29, 1.02, 10.91], [-7.06, 2.04, 11.43], [-5.29, 1.02, 13.06], [-7.05, 2.04, 13.58], [-7.05, 0.0, 15.38], [-7.05, 2.04, 17.17], [-5.29, 1.02, 17.69], [-7.05, 2.05, 19.3], [-5.3, 1.03, 19.83], [-7.06, 0.02, 21.54], [-5.4, 1.0, 23.45], [-7.22, 1.96, 24.13], [-8.82, -1.02, 6.77], [-7.06, 4.07, 7.34], [-8.82, 3.05, 9.13], [-7.06, 4.07, 10.91], [-8.82, -1.02, 11.43], [-7.05, 4.07, 13.06], [-8.82, -1.02, 13.58], [-8.82, 3.05, 15.38], [-8.82, -1.02, 17.17], [-7.05, 4.07, 17.69], [-8.82, -1.04, 19.3], [-7.05, 4.07, 19.82], [-8.83, 3.0, 21.62], [-7.09, 4.05, 23.34], [-8.78, -1.03, 23.77], [-3.53, 2.04, 6.77], [-1.77, 1.02, 7.34], [-3.53, -0.0, 9.13], [-1.77, 1.02, 10.91], [-3.53, 2.04, 11.43], [-1.76, 1.02, 13.06], [-3.53, 2.04, 13.58], [-3.53, 0.0, 15.38], [-3.53, 2.04, 17.17], [-1.76, 1.02, 17.69], [-3.53, 2.03, 19.33], [-1.76, 1.03, 19.87], [-3.43, 0.12, 21.83], [-1.56, 1.58, 23.87], [-4.17, 2.41, 24.36], [-5.29, -1.02, 6.77], [-3.53, 4.07, 7.34], [-5.3, 3.05, 9.13], [-3.53, 4.07, 10.91], [-5.3, -1.02, 11.43], [-3.53, 4.07, 13.06], [-5.29, -1.02, 13.58], [-5.29, 3.05, 15.38], [-5.29, -1.02, 17.17], [-3.53, 4.07, 17.69], [-5.26, -1.01, 19.34], [-3.52, 4.07, 19.83], [-5.32, 3.02, 21.61], [-3.64, 4.15, 23.36], [-5.44, -0.98, 23.7], [-0.0, 2.04, 6.77], [-10.59, -2.04, 7.34], [-0.0, 6.11, 9.13], [-10.59, -2.04, 10.91], [-0.0, 2.04, 11.43], [-10.58, -2.04, 13.06], [-12.35, -1.02, 13.58], [0.0, 0.0, 15.38], [-12.35, -1.02, 17.17], [-10.58, -2.04, 17.69], [-0.01, 2.03, 19.32], [-10.59, -2.04, 19.84], [-0.01, 0.02, 21.73], [-10.51, -2.12, 23.47], [-12.0, -0.89, 23.92], [-1.77, 5.09, 6.77], [-0.0, 4.07, 7.34], [-1.77, 3.05, 9.13], [-0.0, 4.07, 10.91], [-1.77, 5.09, 11.43], [0.0, 4.07, 13.06], [-1.76, 5.09, 13.58], [-1.76, 3.05, 15.38], [-1.76, 5.09, 17.17], [0.0, 4.07, 17.69], [-1.78, 5.11, 19.34], [-12.35, 1.02, 19.84], [-1.79, 3.06, 21.61], [-12.28, 1.03, 23.34], [-1.73, 3.63, 24.3], [-9.78, -1.93, 38.08], [-9.16, 2.21, 36.83], [-8.33, -1.01, 36.17], [-10.34, 0.41, 35.63], [-9.54, 3.42, 34.78], [-8.9, 1.22, 33.69], [-8.09, -1.89, 32.89], [-10.1, -0.5, 32.33], [-9.29, 2.5, 31.53], [-8.68, 0.32, 30.41], [-7.86, 3.29, 29.63], [-9.88, -1.4, 29.07], [-9.05, 1.6, 28.19], [-8.39, -0.6, 27.23], [-10.67, 1.6, 26.26], [-9.57, -2.37, 26.05], [-0.52, 0.36, 38.08], [-12.25, 1.45, 36.83], [-11.42, -1.77, 36.17], [-1.08, 2.71, 35.63], [-0.28, 5.71, 34.78], [-11.99, 0.46, 33.69], [-11.18, -2.66, 32.89], [-0.84, 1.79, 32.33], [-0.03, 4.79, 31.53], [-11.75, -0.44, 30.41], [-10.94, 2.53, 29.61], [-0.59, 0.88, 29.07], [-12.13, 0.83, 28.17], [-11.52, -1.4, 27.15], [-1.51, 3.86, 26.35], [-0.43, -0.06, 25.71], [-3.61, -0.4, 38.08], [-2.99, 3.74, 36.83], [-2.16, 0.52, 36.17], [-4.16, 1.94, 35.63], [-3.36, 4.95, 34.78], [-2.73, 2.75, 33.69], [-1.92, -0.37, 32.89], [-3.92, 1.02, 32.33], [-3.12, 4.03, 31.53], [-2.48, 1.84, 30.42], [-1.67, 4.82, 29.62], [-3.67, 0.11, 29.11], [-2.89, 3.1, 28.24], [-2.22, 0.9, 27.21], [-4.46, 2.99, 26.29], [-3.52, -0.74, 25.86], [-6.7, -1.17, 38.08], [-6.07, 2.98, 36.83], [-5.24, -0.24, 36.17], [-7.25, 1.18, 35.63], [-6.45, 4.18, 34.78], [-5.82, 1.98, 33.69], [-5.01, -1.13, 32.89], [-7.01, 0.26, 32.33], [-6.2, 3.26, 31.53], [-5.58, 1.08, 30.43], [-4.77, 4.05, 29.63], [-6.78, -0.66, 29.13], [-5.96, 2.34, 28.23], [-5.32, 0.13, 27.26], [-7.53, 2.26, 26.27], [-6.5, -1.66, 26.09]], "largest_force_eV_per_A": 0.03}, "notes_on_the_results": {"warnings": ["The joined cell has rearranged, moving an atom of O in Sc₂O₂S by 1.5 Å, and another search could end elsewhere."]}, "run_times": ["structure search with the learned potential PET-MAD and D3 (169 atoms): 257 s on 16 vCPUs (Intel Xeon).", "r²SCAN+rVV10 potentials and edges of a bulk crystal in our DFT code (10 atoms): 7 s on 16 vCPUs (Intel Xeon).", "HSE06 band edges of a bulk crystal in our DFT code (10 atoms): 10 s on 16 vCPUs (AMD EPYC).", "r²SCAN+rVV10 relaxation of a slab in our DFT code, 5 runs (64 to 169 atoms): 37 to 1,064 s each on 16 vCPUs (Intel Xeon).", "r²SCAN+rVV10 single point of a slab in our DFT code, 2 runs (169 atoms): 200 to 211 s each on 60 vCPUs (AMD EPYC).", "r²SCAN+rVV10 single point of a slab in our DFT code, 3 runs (64 to 105 atoms): 48 to 117 s each on 16 vCPUs (AMD EPYC, Intel Xeon)."]}